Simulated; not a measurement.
{"formula": "Ba2As2O5", "space_group": "P2_1/c", "property": "band gap", "method": {"name": "HSE06, without phonons or spin–orbit coupling, but for the values that name the coupling", "program": "dft", "known_error": "In our tests on crystals other than halides to which it gave 4 to 6 eV, HSE06 missed 14 measured band gaps by 0.4 eV on average, nearly always too narrow, and 28 edges of absorption by as much, either way."}, "notes": ["Coordinates of k are in the reciprocal axes of the conventional cell."], "structure": {"cell": {"a": 6.857, "b": 7.375, "c": 6.328, "beta": 90.42}, "sites": [["Ba", "4e", 0.3407, 0.0614, 0.2611], ["As", "4e", 0.1525, 0.6016, 0.2837], ["O", "2a", 0, 0, 0], ["O", "4e", 0.2865, 0.0856, 0.697], ["O", "4e", 0.3365, 0.7019, 0.4375]], "relaxed_in": "r²SCAN", "starting_structure": "a guess, made by putting other elements into another crystal's structure, and relaxing or resizing it with learned potentials"}, "values": {"band_gap_eV": 4.12, "gap_type": "direct", "valence_top_at": "zone-boundary point k = (0.5, 0, 0)", "conduction_bottom_at": "zone-boundary point k = (0.5, 0, 0)", "least_direct_gap_eV": 4.12, "band_gap_with_spin_orbit_eV": 4.12}, "ground_state": {"method": "r²SCAN", "program": "dft", "energy_above_hull_meV_per_atom": 93, "band_gap_eV": 3.38, "magnetic_order": "none"}, "notes_on_the_results": {"notes": ["Spin–orbit coupling doesn't change the gap in r²SCAN on this structure, and so is taken not to change HSE06's."]}, "run_times": {"this_property": ["HSE06 single point with band energies (18 atoms, 3×3×3 k-mesh, bands at 7 k-points): 17 s on 16 vCPUs (AMD EPYC).", "r²SCAN+SOC single point with band energies (18 atoms, 36 k-points, with a search for the band edges over many further k-points): 19 s on 16 vCPUs (AMD EPYC).", "Together these used 9.6 vCPU-minutes.", "Of these, the runs added for a study of the band edges with spin–orbit coupling (methods run: r²SCAN+SOC) used 5.1 vCPU-minutes.", "A calculation may also rest on runs that weren't added for it."]}}